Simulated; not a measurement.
{"series": "Selective deposition: WCl₅ [tungsten pentachloride] on a layer of each inhibitor on bare TiN(100)", "what_changes": "the inhibitor", "about": "These values are gathered from the members' own records, and the series may have further members that aren't given here. A pair of members is compared in the methods that have both. The methods disagree on it if two put it in opposite orders, each by more than any stated margin, and it's otherwise too close to tell if one is within that margin. Signs are counted likewise. A percentage is null where the mean size is within the margin. Agreement between methods doesn't show that they're right.", "quantities": [{"quantity": "the whole precursor's adsorption energy on the full layer, in eV", "methods_and_checks": ["Plane-wave PAW DFT on slabs in the DFT code. Learned potentials proposed the structures, r²SCAN+rVV10 converged them, and any other method is a single point on those. Energies have no zero-point terms. Each member has the fastest of its searched reactions, by transition-state theory at 250 °C and 10 Pa, so the sort can change along the series. A product can fall back until its by-product leaves, or until a further step uses it up, which is assumed to take a second. An H atom that splits off an arriving molecule on a metal is assumed not to return. The layer is one packing in a small periodic cell, on an ideal slab, and a missing molecule repeats in every cell. A real layer has a range of gaps, and boundaries and dirt, and can spread aside to make room. A co-reactant can also change it, as by hydrolysing a silane's remaining ligands. So these numbers don't say whether a real film grows. No barrier in a layer has been checked against a measurement. Forty cases on layers were searched again, from another seed and with twice the effort. In r²SCAN+rVV10, 76 bound states moved by 0.06 eV on average (5% of the binding), and three were lower by 0.2 to 0.9 eV. 126 reactions' tops moved by 0.15 eV (13% of their mean distance from the gas's level): 12 were lower by 0.2 to 1.3 eV, and 14 higher by 0.2 to 1.0. So the fastest rate at 250 °C moved over a hundredfold on 17 of 75 faces. Both searches share their potentials and their rules for sites, and can miss the same path. These are calculated steps on ideal slabs, and no forecast of whether or where a film grows, even where the methods agree. A rule that we built on such steps called 22 of 50 published cases of selective deposition rightly (44%), where always saying “no selectivity” gets 25."], "members": [{"member": "AcOH [acetic acid]", "note": "It's held by a transfer of charge, with no bond, and so this depends on its coverage.", "r²SCAN+rVV10": -1.44, "rev-vdW-DF2": -1.09, "optB88-vdW": -1.34}, {"member": "BuSH [butanethiol]", "r²SCAN+rVV10": -0.66, "rev-vdW-DF2": -0.56, "optB88-vdW": -0.74}, {"member": "Hacac [acetylacetone (enol)]", "note": "It's held by a transfer of charge, with no bond, and so this depends on its coverage.", "r²SCAN+rVV10": -1.79, "rev-vdW-DF2": -1.4, "optB88-vdW": -1.64}, {"member": "SiMe₂(NMe₂)₂ [bis(dimethylamino)dimethylsilane]", "r²SCAN+rVV10": -3.38, "rev-vdW-DF2": -2.61, "optB88-vdW": -2.94}]}, {"quantity": "the energy of the fastest reaction's top on the full layer, from the reactants, in eV"}, {"quantity": "the whole precursor's adsorption energy on the layer with one molecule missing, in eV", "methods_and_checks": ["Plane-wave PAW DFT on slabs in the DFT code. Learned potentials proposed the structures, r²SCAN+rVV10 converged them, and any other method is a single point on those. Energies have no zero-point terms. Each member has the fastest of its searched reactions, by transition-state theory at 250 °C and 10 Pa, so the sort can change along the series. A product can fall back until its by-product leaves, or until a further step uses it up, which is assumed to take a second. An H atom that splits off an arriving molecule on a metal is assumed not to return. The layer is one packing in a small periodic cell, on an ideal slab, and a missing molecule repeats in every cell. A real layer has a range of gaps, and boundaries and dirt, and can spread aside to make room. A co-reactant can also change it, as by hydrolysing a silane's remaining ligands. So these numbers don't say whether a real film grows. No barrier in a layer has been checked against a measurement. Forty cases on layers were searched again, from another seed and with twice the effort. In r²SCAN+rVV10, 76 bound states moved by 0.06 eV on average (5% of the binding), and three were lower by 0.2 to 0.9 eV. 126 reactions' tops moved by 0.15 eV (13% of their mean distance from the gas's level): 12 were lower by 0.2 to 1.3 eV, and 14 higher by 0.2 to 1.0. So the fastest rate at 250 °C moved over a hundredfold on 17 of 75 faces. Both searches share their potentials and their rules for sites, and can miss the same path. These are calculated steps on ideal slabs, and no forecast of whether or where a film grows, even where the methods agree. A rule that we built on such steps called 22 of 50 published cases of selective deposition rightly (44%), where always saying “no selectivity” gets 25."], "members": [{"member": "AcOH [acetic acid]", "r²SCAN+rVV10": -2.83, "rev-vdW-DF2": -2.21, "optB88-vdW": -2.57}, {"member": "BuSH [butanethiol]", "r²SCAN+rVV10": -0.77, "rev-vdW-DF2": -0.69, "optB88-vdW": -0.93}, {"member": "Hacac [acetylacetone (enol)]", "r²SCAN+rVV10": -2.79, "rev-vdW-DF2": -2.29, "optB88-vdW": -2.57}, {"member": "SiMe₂(NMe₂)₂ [bis(dimethylamino)dimethylsilane]", "r²SCAN+rVV10": -6.09, "rev-vdW-DF2": -5.43, "optB88-vdW": -5.62}]}, {"quantity": "the energy of the fastest reaction's top on the layer with one molecule missing, from the reactants, in eV"}]}